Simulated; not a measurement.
{"material": "Cmcm YGe(010) on R-3m CuAlO₂(01-12)", "family": "metals on semiconductors and insulators", "design": {"substrate": "CuAlO2", "film": "YGe", "fit": 1}, "method": "One abrupt interface between two stoichiometric slabs in vacuum, at 0 K, with the film strained to the substrate. Indices are on the axes of each space group's standard setting. Each crystal was relaxed beforehand in r²SCAN+rVV10 in VASP. The learned potential PET-MAD ranked its faces and endings, and with D3 chose the arrangement, and but for magnetic metals and some other magnets set the film's thinning and inner displacements and each slab's far face, which DFT holds as they are. r²SCAN+rVV10 in our DFT code (PAW, 480 eV, dipole correction) relaxed up to 6 Å on each side of the interface, and the same atoms of each slab alone, for up to three pairs of endings. The values are those of the pair with the highest work of separation less the cost of its two cuts, which is the potential's less what the bare slabs gain in DFT. Band edges are those of the unstrained bulk crystals in HSE06, plus any spin–orbit shift from r²SCAN in VASP, lined up by the atoms' potentials in each slab's middle, and followed to the interface along any field there.", "check_against_measurements": {"summary": "The barriers were compared with published measurements on 249 pairs, whatever face was measured and with a pair's two barriers related by its measured gap, and were 0.45 eV off for electrons and 0.53 for holes (root mean square), with the largest misses on wide gaps. Their differences between two substrates under one metal beat predicting none, though for electrons only narrowly without the gaps of over 5 eV, but those between two metals on one substrate didn't: they were 0.44 eV off against 0.38, though 70% of those measured at 0.2 eV or more had the right sign. The works were compared with those of 62 pairs, mostly from liquid drops on ceramics or glass and then raised by 28% (the median by which the solid metals' calculated surface energies exceed their liquids' measured surface tensions), and were 0.76 J/m² too high on average, most of all on nitrides, SiC and diamond, and their differences were worse than predicting none (1.04 against 0.54 J/m²). The dipole is unchecked. Where two metals' barriers were calculated to differ by 0.65 eV or more, the measured difference was typically a third of that, so a ranking of metals is the calculation's, and may not hold in real contacts. The 25 electron barriers that were calculated at 0.6 eV or less, with 1.5 eV or more for holes, were 0.5 eV too low on average. About a fifth of the library was added after this comparison: most of its magnets, ordered alloys and semimetals, every crystal of over 24 atoms, and those with Pr, Nd or a noble gas. Eleven electron barriers with those metals, seven of them Cr's, were then 0.77 eV off, or 0.43 without Cr on BN, which was 2.2 eV too low. Three more were stopped unfinished.", "properties": {"electron barrier": {"bar": "missed, with an error in a change of substrate of 0.63 eV, against a bar of 0.40 and 1.31 for predicting no change", "least_change_taken_as_resolved": "0.65 eV"}, "hole barrier": {"bar": "missed, with an error in a change of substrate of 0.80 eV, against a bar of 0.40 and 1.71 for predicting no change", "least_change_taken_as_resolved": "0.8 eV"}}, "failed": {"a barrier's change between two metals on one substrate": "an error of 0.44 eV, against a bar of 0.40 and 0.38 for predicting no change", "work of separation": "an error in a change of 1.04 J/m², against a bar of 0.45 and 0.54 for predicting no change"}}, "known_limit": "Against measurements of liquid metals on crystals with a gap, this method's works of separation did worse than predicting no change. They are those of ideal, clean faces, and can be many times the measured ones, above all on diamond, SiC and nitrides. Our DFT code often warns that a k-mesh, which is shifted off Γ, lacks the crystal's symmetry. For 107 bulk crystals with that warning, the HSE06 gaps were within 0.1 eV of VASP's. Its effect on the slabs is untested.", "warnings": ["Nothing tests how far the two crystals would react in time, or whether this interface could be grown. Other faces, endings or oxygen contents can give very different values."], "substrate": {"formula": "CuAlO2", "space_group": "R-3m", "lattice_lengths_A": [2.834, 2.834, 16.945], "face": "(01-12)", "cells_in_the_ending": 1, "outer_planes_before_relaxing": "O, CuAl at 0.5 Å, O at 1.0 Å, O at 2.4 Å", "on_the_relaxed_bare_face": "each element's outermost atom lies at a depth of 0.0 Å for O, 0.5 Å for Cu and 0.6 Å for Al", "hse06_gap_eV": 3.5, "r2scan_rvv10_gap_without_spin_orbit_coupling_eV": 2.24, "spin_orbit_coupling_included": true, "bare_ionisation_energy_eV": 5.93, "bare_electron_affinity_eV": 2.43}, "film": {"formula": "YGe", "space_group": "Cmcm", "lattice_lengths_A": [4.276, 10.685, 3.942], "face": "(010)", "cells_in_the_ending": 1, "outer_planes_before_relaxing": "Y, Ge at 0.6 Å, Ge at 2.4 Å, Y at 3.0 Å", "on_the_relaxed_bare_face": "each element's outermost atom lies at a depth of 0.0 Å for Y and 0.4 Å for Ge", "note": "The lattice lengths are the unstrained crystal's, and the bare levels the strained film's.", "bare_work_function_eV": 2.64}, "fit": "2 cells of YGe(010) on 2 of CuAlO₂(01-12), with [10-1] along [2-1-10], in 33.3 Å² and 88 atoms; the film is strained by +4.0% and −4.9% in the plane and +0.7% along its normal", "values": {"electron_barrier_eV": 1.11, "hole_barrier_eV": 2.39, "work_of_separation_J_per_m2": 1.14, "shortest_distance_across_A": 2.23, "interface_dipole_eV": -0.9}, "standard_errors": {}, "definitions": {"electron_barrier_eV": "The substrate's conduction edge less the Fermi level.", "hole_barrier_eV": "The Fermi level less the substrate's valence edge.", "work_of_separation_J_per_m2": "The energy to part the interface into two relaxed slabs, with the film still strained.", "shortest_distance_across_A": "The shortest distance between an atom of the substrate and one of the film.", "interface_dipole_eV": "How far joining raises the film's levels against the substrate's, from where a common vacuum level puts them."}, "search": ["the learned potential PET-MAD, with D3's dispersion, relaxed 32 placings of 2 pairs of endings, and has a work of separation of 1.23 J/m² for this one", "CuAlO₂ ends, before relaxing and in one cell of its face, in O, CuAl at 0.5 Å, O at 1.0 Å, O at 2.4 Å", "YGe ends, before relaxing and in one cell of its face, in Y, Ge at 0.6 Å, Ge at 2.4 Å, Y at 3.0 Å"], "other_endings": ["in the same DFT with YGe ending in Ge, Y at 0.6 Å, Y at 3.0 Å, which ranks 0.09 J/m² behind: electron barrier 1.48 eV, hole barrier 2.01 eV, dipole +0.52 eV and work of separation 1.08 J/m², with a bare work function of 4.44 eV for YGe and Ge–Cu nearest across (its joined cell's furthest atom, of Cu, moved 0.94 Å; less sure, for the start of a reaction or of mixing)"], "bonding": "shortest distance across 2.23 Å (Y–O, the film's atom first); contacts within 1.17 times their covalent radii and 0.7 Å of both atoms' shortest: Y–O 3.0 per nm² at 2.23 Å, Ge–Cu 3.0 per nm² at 2.43 Å, Y–Cu 6.0 per nm² at 2.92–3.21 Å", "structure": {"cell_A": [[5.669, 0.0, 0.0], [0.0, 5.881, 0.0], [0.0, 0.0, 48.0]], "symbols": "O Cu Al O O Cu Al O O Cu Al O O Cu Al O O Cu Al O O Cu Al O O Cu Al O O Cu Al O O Cu Al O O Cu Al O O Cu Al O O Cu Al O O Cu Al O O Cu Al O O Cu Al O O Cu Al O Y Ge Ge Y Y Ge Ge Y Y Ge Ge Y Y Ge Ge Y Y Ge Ge Y Y Ge Ge Y", "substrate_atoms": 64, "positions_from_the_learned_potential_A": [[1.42, 2.82, 7.3], [1.42, 1.03, 7.78], [5.67, 3.79, 7.86], [1.42, 5.09, 8.21], [5.67, 3.54, 9.69], [0.0, 1.75, 10.17], [1.42, 4.71, 10.14], [5.67, 5.85, 10.64], [1.42, 4.25, 11.99], [1.42, 2.47, 12.5], [0.0, 5.41, 12.5], [1.42, 0.68, 13.02], [0.0, 4.94, 14.34], [0.0, 3.15, 14.86], [1.42, 0.21, 14.86], [0.0, 1.36, 15.38], [1.42, 5.62, 16.7], [1.42, 3.83, 17.22], [0.0, 0.89, 17.22], [1.42, 2.04, 17.73], [0.0, 0.42, 19.06], [0.0, 4.51, 19.57], [1.42, 1.57, 19.57], [0.0, 2.72, 20.11], [1.42, 1.11, 21.46], [1.42, 5.2, 21.93], [5.67, 2.26, 21.93], [1.42, 3.4, 22.45], [5.63, 1.85, 23.87], [5.65, 0.03, 24.36], [1.42, 2.97, 24.25], [0.05, 4.09, 24.89], [4.25, 2.82, 7.3], [4.25, 1.03, 7.78], [2.83, 3.79, 7.86], [4.25, 5.09, 8.21], [2.83, 3.54, 9.69], [2.84, 1.75, 10.17], [4.25, 4.71, 10.14], [2.83, 5.85, 10.64], [4.25, 4.25, 11.99], [4.25, 2.47, 12.5], [2.83, 5.41, 12.5], [4.25, 0.68, 13.02], [2.83, 4.94, 14.34], [2.83, 3.15, 14.86], [4.25, 0.21, 14.86], [2.83, 1.36, 15.38], [4.25, 5.62, 16.7], [4.25, 3.83, 17.22], [2.83, 0.89, 17.22], [4.25, 2.04, 17.73], [2.83, 0.42, 19.06], [2.83, 4.51, 19.57], [4.25, 1.57, 19.57], [2.83, 2.72, 20.11], [4.25, 1.12, 21.45], [4.25, 5.22, 21.92], [2.84, 2.26, 21.93], [4.25, 3.44, 22.44], [2.87, 1.84, 23.87], [2.84, 0.02, 24.33], [4.24, 3.17, 24.24], [2.77, 4.1, 24.87], [5.43, 2.63, 40.7], [5.43, 5.57, 40.25], [1.18, 1.17, 38.37], [4.02, 1.17, 37.79], [1.19, 1.17, 35.4], [1.19, 4.11, 34.81], [5.44, 2.64, 33.0], [5.44, 5.58, 32.41], [2.59, 5.67, 30.01], [5.42, 5.55, 29.52], [1.39, 1.51, 27.29], [4.19, 1.18, 27.13], [2.6, 5.57, 40.7], [2.59, 2.63, 40.25], [4.02, 4.11, 38.37], [1.18, 4.11, 37.79], [4.02, 4.11, 35.4], [4.02, 1.17, 34.81], [2.6, 5.58, 33.0], [2.6, 2.64, 32.41], [5.52, 2.64, 30.0], [2.65, 2.7, 29.38], [4.11, 4.18, 27.82], [1.28, 4.41, 26.93]], "relaxed_positions_A": [[1.42, 2.82, 7.3], [1.42, 1.03, 7.78], [5.67, 3.79, 7.86], [1.42, 5.09, 8.21], [5.67, 3.54, 9.69], [0.0, 1.75, 10.17], [1.42, 4.71, 10.14], [5.67, 5.85, 10.64], [1.42, 4.25, 11.99], [1.42, 2.47, 12.5], [0.0, 5.41, 12.5], [1.42, 0.68, 13.02], [0.0, 4.94, 14.34], [0.0, 3.15, 14.86], [1.42, 0.21, 14.86], [0.0, 1.36, 15.38], [1.42, 5.62, 16.7], [1.42, 3.83, 17.22], [0.0, 0.89, 17.22], [1.42, 2.04, 17.73], [0.0, 0.42, 19.06], [0.0, 4.51, 19.57], [1.42, 1.57, 19.57], [0.0, 2.72, 20.09], [1.43, 1.11, 21.43], [1.45, 5.2, 21.87], [5.68, 2.24, 21.95], [1.44, 3.43, 22.4], [5.68, 1.87, 23.78], [5.44, 0.51, 25.25], [1.44, 3.06, 24.22], [0.06, 4.05, 24.95], [4.25, 2.82, 7.3], [4.25, 1.03, 7.78], [2.83, 3.79, 7.86], [4.25, 5.09, 8.21], [2.83, 3.54, 9.69], [2.84, 1.75, 10.17], [4.25, 4.71, 10.14], [2.83, 5.85, 10.64], [4.25, 4.25, 11.99], [4.25, 2.47, 12.5], [2.83, 5.41, 12.5], [4.25, 0.68, 13.02], [2.83, 4.94, 14.34], [2.83, 3.15, 14.86], [4.25, 0.21, 14.86], [2.83, 1.36, 15.38], [4.25, 5.62, 16.7], [4.25, 3.83, 17.22], [2.83, 0.89, 17.22], [4.25, 2.04, 17.73], [2.83, 0.42, 19.06], [2.83, 4.51, 19.57], [4.25, 1.57, 19.57], [2.84, 2.73, 20.09], [4.25, 1.12, 21.42], [4.24, 5.21, 21.87], [2.85, 2.26, 21.94], [4.27, 3.44, 22.4], [2.87, 1.84, 23.85], [2.91, 0.04, 24.37], [4.3, 3.14, 24.23], [2.84, 4.12, 24.76], [4.97, 2.69, 40.89], [4.97, 5.63, 40.43], [0.73, 1.23, 38.55], [3.56, 1.23, 37.98], [0.73, 1.23, 35.59], [0.73, 4.17, 35.0], [4.98, 2.7, 33.19], [4.98, 5.64, 32.6], [2.08, 5.66, 30.21], [4.9, 5.57, 29.67], [0.69, 1.34, 27.34], [3.48, 1.19, 27.32], [2.14, 5.63, 40.89], [2.14, 2.69, 40.43], [3.56, 4.17, 38.55], [0.73, 4.17, 37.98], [3.57, 4.17, 35.59], [3.57, 1.23, 35.0], [2.15, 5.64, 33.19], [2.15, 2.7, 32.6], [5.03, 2.66, 30.18], [2.19, 2.73, 29.66], [3.5, 4.15, 27.98], [0.65, 4.26, 27.09]], "largest_force_eV_per_A": 0.066}, "run_times": ["structure search with the learned potential PET-MAD and D3 (88 atoms): 177 s on 16 vCPUs (AMD EPYC).", "r²SCAN+rVV10 potentials and edges of a bulk crystal in our DFT code (4 atoms): 5 s on 16 vCPUs (AMD EPYC).", "HSE06 band edges of a bulk crystal in our DFT code (4 atoms): 6 s on 16 vCPUs (AMD EPYC).", "r²SCAN+rVV10 relaxation of a slab in our DFT code, 5 runs (24 to 88 atoms): 48 to 1,048 s each on 16 vCPUs (AMD EPYC).", "r²SCAN+rVV10 single point of a slab in our DFT code, 4 runs (24 to 88 atoms): 35 to 231 s each on 16 vCPUs (AMD EPYC).", "r²SCAN+rVV10 relaxation of a slab in our DFT code (24 atoms): 91 s on 16 vCPUs (Intel Xeon).", "r²SCAN+rVV10 single point of a slab in our DFT code (24 atoms): 58 s on 16 vCPUs (AMD EPYC)."]}